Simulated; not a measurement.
{"material": "P-43m Cu₃NbS₄(110) on F-43m AlP(110)", "family": "junctions of semiconductors and insulators", "design": {"substrate": "AlP", "film": "Cu3NbS4", "fit": 1}, "method": "One abrupt interface between two stoichiometric slabs in vacuum, at 0 K, with the film strained to the substrate. Indices are on the axes of each space group's standard setting. Each crystal was relaxed beforehand in r²SCAN+rVV10 in VASP. The learned potential PET-MAD ranked its faces and endings, and with D3 chose the arrangement, and but for magnetic metals and some other magnets set the film's thinning and inner displacements and each slab's far face, which DFT holds as they are. r²SCAN+rVV10 in our DFT code (PAW, 480 eV, dipole correction) relaxed up to 6 Å on each side of the interface, and the same atoms of each slab alone, for up to three pairs of endings. The values are those of the pair with the highest work of separation less the cost of its two cuts, which is the potential's less what the bare slabs gain in DFT. That pair's bare film is then compared, by its shape, with a table, made once beforehand, of the substrates that this library's calculations relaxed for the same cut of its face. Here the most like of them lies clearly above the lowest in a cell that tiles this one, of those with no more paired anions. So the film is also started from that lowest slab, strained to fit, and relaxed and run in the same way as the search's. It ends 0.22 J/m² lower, so the work of separation, the film's bare levels and the dipole are that film's. The field that carries the film's band edges to the interface in the joined cell is still fitted with the search's own film. Band edges are those of the unstrained bulk crystals in HSE06, plus any spin–orbit shift, lined up by the atoms' potentials in each slab's middle, and followed to the interface along any field there. The spin–orbit shifts of Cu₃NbS₄ are from r²SCAN in VASP.", "check_against_measurements": {"summary": "The valence offsets were compared with published measurements on 103 pairs, whatever face was measured, and the conduction offsets on 40, many of them derived from measured gaps. They were 0.91 and 0.93 eV off (root mean square). Half of the valence offsets were within 0.38 eV, but 19 missed by over 1 eV, and the worst by 3.9 eV. Sorted afterwards, those with a face that is said to be made neutral by a partly filled plane, or with a warning of a field, did no better than predicting no change, and those with a gap of over 6 eV were about 1.2 eV off. The work and the dipole are unchecked. About a fifth of the library was added after this comparison: most of its magnets, ordered alloys and semimetals, every crystal of over 24 atoms, and those with Pr, Nd or a noble gas.", "properties": {"valence offset": {"bar": "missed, with a mean error in a change of 0.92 eV, against a bar of 0.35 and 1.76 for predicting no change", "least_change_taken_as_resolved": "0.95 eV"}, "conduction offset": {"bar": "missed, with a mean error in a change of 0.70 eV, against a bar of 0.35 and 1.42 for predicting no change", "least_change_taken_as_resolved": "0.95 eV"}}}, "known_limit": "Our DFT code often warns that a k-mesh, which is shifted off Γ, lacks the crystal's symmetry. For 107 bulk crystals with that warning, the HSE06 gaps were within 0.1 eV of VASP's. Its effect on the slabs is untested.", "warnings": ["Nothing tests how far the two crystals would react in time, or whether this interface could be grown. Other faces, endings or oxygen contents can give very different values."], "caution": "Some of these results are doubtful; see the notes after them.", "substrate": {"formula": "AlP", "space_group": "F-43m", "lattice_lengths_A": [5.464, 5.464, 5.464], "face": "(110)", "cells_in_the_ending": 1, "outer_planes_before_relaxing": "AlP, AlP at 1.9 Å", "on_the_relaxed_bare_face": "each element's outermost atom lies at a depth of 0.0 Å for P and 0.6 Å for Al", "hse06_gap_eV": 2.27, "r2scan_rvv10_gap_without_spin_orbit_coupling_eV": 1.86, "spin_orbit_coupling_included": false, "bare_ionisation_energy_eV": 6.28, "bare_electron_affinity_eV": 4.02}, "film": {"formula": "Cu3NbS4", "space_group": "P-43m", "lattice_lengths_A": [5.448, 5.448, 5.448], "face": "(110)", "cells_in_the_ending": 1, "outer_planes_before_relaxing": "CuS, CuNbS₂ at 1.9 Å (the cut goes through a plane of Cu₂S₂, and leaves it partly filled, with CuS)", "on_the_relaxed_bare_face": "each element's outermost atom lies at a depth of 0.0 Å for S, 1.7 Å for Nb and 1.9 Å for Cu", "note": "The lattice lengths are the unstrained crystal's, and the bare levels the strained film's.", "hse06_gap_eV": 2.58, "r2scan_rvv10_gap_without_spin_orbit_coupling_eV": 1.81, "spin_orbit_coupling_included": true, "bare_ionisation_energy_eV": 7.48, "bare_electron_affinity_eV": 4.91}, "fit": "1 cell of Cu₃NbS₄(110) on 2 of AlP(110), with [001] along [001], in 42.2 Å² and 80 atoms; the film is strained by +0.3% and +0.3% in the plane and −0.1% along its normal", "values": {"valence_offset_eV": -0.04, "conduction_offset_eV": 0.27, "work_of_separation_J_per_m2": 0.82, "shortest_distance_across_A": 2.2, "interface_dipole_eV": 1.16, "alignment": "between types I and II, as the two valence edges are nearly level"}, "standard_errors": {}, "definitions": {"valence_offset_eV": "The film's valence edge less the substrate's.", "conduction_offset_eV": "The film's conduction edge less the substrate's.", "work_of_separation_J_per_m2": "The energy to part the interface into two relaxed slabs, with the film still strained.", "shortest_distance_across_A": "The shortest distance between an atom of the substrate and one of the film.", "interface_dipole_eV": "How far joining raises the film's levels against the substrate's, from where a common vacuum level puts them."}, "search": ["the learned potential PET-MAD, with D3's dispersion, relaxed 32 placings, and has a work of separation of 1.03 J/m² for this one, against its own bare slabs", "AlP ends, before relaxing and in one cell of its face, in AlP, AlP at 1.9 Å", "Cu₃NbS₄ ends, before relaxing and in one cell of its face, in CuS, CuNbS₂ at 1.9 Å (the cut goes through a plane of Cu₂S₂, and leaves it partly filled, with CuS)"], "other_endings": [], "bonding": "shortest distance across 2.20 Å (Cu–P, the film's atom first); contacts within 1.17 times their covalent radii and 0.7 Å of both atoms' shortest: Cu–P 2.4 per nm² at 2.20 Å, S–Al 2.4 per nm² at 2.37 Å", "structure": {"cell_A": [[0.0, 5.464, 0.0], [-7.727, 0.0, 0.0], [0.0, 0.0, 51.84]], "symbols": "Al P Al P Al P Al P Al P Al P Al P Al P Al P Al P Al P Al P Al P Al P Al P Al P Al P Al P Al P Al P Cu S Cu Nb S S S Cu Cu S Cu Nb S S S Cu Cu S Cu Nb S S S Cu Cu S Cu Nb S S S Cu Cu S Cu Nb S S S Cu", "substrate_atoms": 40, "positions_from_the_learned_potential_A": [[-1.94, 2.33, 7.23], [-3.87, 1.22, 6.62], [-3.86, 0.0, 8.65], [-1.93, 4.1, 8.74], [-1.93, 2.72, 10.68], [-3.86, 1.34, 10.64], [-3.86, 0.0, 12.59], [-1.93, 4.1, 12.59], [-1.93, 2.73, 14.52], [-3.86, 1.37, 14.52], [-3.86, 0.0, 16.45], [-1.93, 4.1, 16.45], [-1.93, 2.73, 18.38], [-3.86, 1.37, 18.38], [-3.86, 5.46, 20.29], [-1.93, 4.09, 20.32], [-1.91, 2.76, 22.3], [-3.85, 1.38, 22.23], [-3.78, 5.09, 23.75], [-1.92, 3.93, 24.34], [-5.8, 2.33, 7.23], [-0.0, 1.22, 6.62], [-0.0, 0.0, 8.65], [-5.8, 4.1, 8.74], [-5.79, 2.72, 10.68], [-7.73, 1.34, 10.64], [0.0, 0.0, 12.59], [-5.8, 4.1, 12.59], [-5.8, 2.73, 14.52], [0.0, 1.37, 14.52], [0.0, 0.0, 16.45], [-5.8, 4.1, 16.45], [-5.8, 2.73, 18.38], [0.0, 1.37, 18.38], [-0.0, 5.45, 20.3], [-5.79, 4.09, 20.32], [-5.82, 2.71, 22.26], [-0.02, 1.35, 22.24], [-0.07, 5.32, 24.05], [-5.79, 4.05, 24.19], [-6.04, 2.32, 44.77], [-0.1, 1.12, 45.22], [-0.37, 5.29, 43.3], [-0.45, 2.56, 43.4], [-6.22, 3.9, 43.22], [-2.26, 3.94, 43.33], [-0.49, 1.26, 41.48], [-2.38, 2.62, 41.44], [-6.28, 2.52, 41.37], [-4.31, 1.23, 41.37], [-4.31, 5.3, 39.49], [-4.31, 2.57, 39.48], [-2.42, 3.9, 39.48], [-6.19, 3.91, 39.49], [-4.3, 1.24, 37.6], [-6.24, 2.57, 37.56], [-2.37, 2.57, 37.56], [-0.44, 1.24, 37.52], [-0.45, 5.3, 35.64], [-0.44, 2.57, 35.63], [-6.29, 3.9, 35.63], [-2.33, 3.91, 35.64], [-0.44, 1.24, 33.75], [-2.37, 2.57, 33.71], [-6.24, 2.57, 33.71], [-4.3, 1.24, 33.67], [-4.31, 5.3, 31.79], [-4.31, 2.57, 31.78], [-2.42, 3.9, 31.78], [-6.19, 3.91, 31.79], [-4.31, 1.23, 29.9], [-6.29, 2.53, 29.9], [-2.35, 2.58, 29.86], [-0.46, 1.23, 29.8], [-0.37, 5.25, 28.01], [-0.45, 2.53, 27.88], [-6.27, 3.86, 28.02], [-2.26, 3.91, 27.99], [-0.04, 1.1, 26.06], [-6.34, 2.87, 25.97]], "relaxed_positions_A": [[-1.94, 2.33, 7.23], [-3.87, 1.22, 6.62], [-3.86, 0.0, 8.65], [-1.93, 4.1, 8.74], [-1.93, 2.72, 10.68], [-3.86, 1.34, 10.64], [-3.86, 0.0, 12.59], [-1.93, 4.1, 12.59], [-1.93, 2.73, 14.52], [-3.86, 1.37, 14.52], [-3.86, 0.0, 16.45], [-1.93, 4.1, 16.45], [-1.93, 2.73, 18.38], [-3.86, 1.37, 18.38], [-3.86, 5.46, 20.3], [-1.93, 4.08, 20.32], [-1.92, 2.77, 22.31], [-3.86, 1.39, 22.24], [-3.78, 5.12, 23.79], [-1.92, 3.93, 24.36], [-5.8, 2.33, 7.23], [-0.0, 1.22, 6.62], [-0.0, 0.0, 8.65], [-5.8, 4.1, 8.74], [-5.79, 2.72, 10.68], [-7.73, 1.34, 10.64], [0.0, 0.0, 12.59], [-5.8, 4.1, 12.59], [-5.8, 2.73, 14.52], [0.0, 1.37, 14.52], [0.0, 0.0, 16.45], [-5.8, 4.1, 16.45], [-5.8, 2.73, 18.38], [0.0, 1.37, 18.38], [-0.01, 5.46, 20.31], [-5.8, 4.09, 20.32], [-5.82, 2.72, 22.27], [-0.02, 1.36, 22.25], [-0.08, 5.32, 24.06], [-5.8, 4.07, 24.22], [-6.04, 2.31, 44.79], [-0.11, 1.11, 45.23], [-0.37, 5.28, 43.32], [-0.45, 2.55, 43.41], [-6.22, 3.89, 43.24], [-2.26, 3.93, 43.35], [-0.49, 1.25, 41.5], [-2.38, 2.61, 41.45], [-6.29, 2.51, 41.38], [-4.31, 1.22, 41.38], [-4.31, 5.29, 39.5], [-4.31, 2.56, 39.5], [-2.42, 3.89, 39.5], [-6.19, 3.9, 39.5], [-4.3, 1.23, 37.61], [-6.24, 2.56, 37.58], [-2.37, 2.56, 37.57], [-0.44, 1.23, 37.54], [-0.45, 5.29, 35.65], [-0.44, 2.56, 35.65], [-6.29, 3.89, 35.65], [-2.33, 3.9, 35.65], [-0.44, 1.23, 33.76], [-2.37, 2.56, 33.73], [-6.24, 2.56, 33.72], [-4.3, 1.23, 33.69], [-4.31, 5.29, 31.8], [-4.31, 2.56, 31.8], [-2.42, 3.89, 31.8], [-6.19, 3.9, 31.8], [-4.31, 1.22, 29.92], [-6.28, 2.52, 29.9], [-2.35, 2.58, 29.88], [-0.46, 1.22, 29.83], [-0.37, 5.25, 28.03], [-0.45, 2.52, 27.9], [-6.27, 3.86, 28.03], [-2.26, 3.9, 28.01], [-0.03, 1.12, 26.07], [-6.3, 2.86, 25.99]], "largest_force_eV_per_A": 0.025}, "notes_on_the_results": {"warnings": ["Cu₃NbS₄'s bare levels, and so the dipole, are those of its partly filled plane, and may be far from a real surface's. So may the line-up, where the crystals hardly bond.", "Alone, the slab of Cu₃NbS₄ has rearranged, moving an atom of Cu by 4.0 Å. Its bare levels are that slab's, and the work is measured against it.", "The joined cell is the search's own, and wasn't started again from the lower bare film, so it may not be the lowest. A lower one would have a higher work, and could have another line-up and dipole.", "The comparison with measurements had each search's own bare slabs and joined cell, so it doesn't test a work that is found this way."]}, "run_times": ["structure search with the learned potential PET-MAD and D3 (80 atoms): 182 s on 16 vCPUs (AMD EPYC).", "r²SCAN+rVV10 potentials and edges of a bulk crystal in our DFT code, 2 runs (2 to 8 atoms): 8 to 12 s each on 16 vCPUs (AMD EPYC, Intel Xeon).", "HSE06 band edges of a bulk crystal in our DFT code, 2 runs (2 to 8 atoms): 4 to 28 s each on 16 vCPUs (AMD EPYC).", "r²SCAN+rVV10 relaxation of a slab in our DFT code, 3 runs (40 to 80 atoms): 26 to 108 s each on 16 vCPUs (AMD EPYC, Intel Xeon).", "r²SCAN+rVV10 single point of a slab in our DFT code, 3 runs (40 to 80 atoms): 37 to 82 s each on 16 vCPUs (AMD EPYC, Intel Xeon).", "r²SCAN+rVV10 relaxation of the film that starts from the table's slab in our DFT code (40 atoms): 104 s on 16 vCPUs (Intel Xeon).", "r²SCAN+rVV10 single point of the film that starts from the table's slab in our DFT code (40 atoms): 126 s on 16 vCPUs (Intel Xeon).", "HSE06 band edges of AlP, at listed points and over the zone, in our DFT code (2 atoms): 7 s on 16 vCPUs (Intel Xeon).", "HSE06 band edges of Cu₃NbS₄, at listed points and over the zone, in our DFT code (8 atoms): 17 s on 16 vCPUs (AMD EPYC)."]}